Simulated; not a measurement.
{"formula": "Fr2EuF4", "space_group": "I4/mmm", "property": "plasma frequency and Fermi velocity", "method": {"name": "r²SCAN", "program": "The DFT code and BoltzTraP2 26.3.1", "known_error": "In our tests on 28 metals, its plasma frequencies missed the measured ones by 13% in the median and were mostly too high, most of all in the magnets Fe and FeSn, at 1.7 and 2.6 times the measured."}, "notes": ["BoltzTraP2 interpolated the bands from 5271 irreducible k-points. The sums over the Fermi surface are at 300 K, without spin–orbit coupling. The plasma frequency is Drude's, unscreened. All electrons are taken to have one mean free path λ, which isn't calculated. Correlations that make electrons heavier are left out.", "r²SCAN puts europium's filled 4f states too high, so the real crystal may be a semiconductor, with no Fermi surface.", "These are the figures of the magnetic order that is given, and can change much with that order.", "The remaining notes are on the crystal's structure and ground state.", "Nearly all the compounds of Fr from which the hull is built are copies of like elements' compounds, so a missing competing phase is likelier than usual.", "r²SCAN can make the volume of a compound of divalent Eu 5% too small.", "r²SCAN can choose the wrong magnetic order in a metal."], "caution": "The crystal's structure or ground state is in some doubt; see the notes after the results.", "structure": {"cell": {"a": 4.767, "c": 15.355}, "sites": [["Fr", "4e", 0, 0, 0.35], ["Eu", "2a", 0, 0, 0], ["F", "4c", 0, 0.5, 0], ["F", "4e", 0, 0, 0.1559]], "relaxed_in": "r²SCAN", "starting_structure": "a guess, made by putting other elements into another crystal's structure, with its cell estimated from like compounds, by learned potentials and a fit to DFT's volumes"}, "values": {"plasma_frequency_eV": 1.07, "rms_fermi_velocity_1e5_m_per_s": 1.58, "resistivity_times_mean_free_path_1e-16_ohm_m2": 168, "lowest_plasma_frequency_eV": 0.98, "highest_plasma_frequency_eV": 1.1, "resistivity_times_mean_free_path_along_best_axis_1e-16_ohm_m2": 147, "resistivity_times_mean_free_path_along_worst_axis_1e-16_ohm_m2": 235, "spin_polarisation_of_current_percent": 8}, "ground_state": {"method": "r²SCAN", "program": "dft", "energy_above_hull_meV_per_atom": 2, "magnetic_order": "ferromagnetic", "kind_of_order_is_decided_in_this_method": false}, "notes_on_the_results": {"notes": ["The plasma frequency is 1.10 eV in the ab plane and 0.98 along c, with a root mean square of 1.07.", "The resistivity times λ is 147 × 10⁻¹⁶ Ω m² in the ab plane and 235 along c, with a harmonic mean of 168.", "The mean plasma frequency is 0.78 eV for the majority spin and 0.72 eV for the minority spin, which add in squares. In these sums the two spins have 0.42 and 0.02 states per eV and atom, with root-mean-square velocities of 1.18 and 5.24 × 10⁵ m/s. With one relaxation time, the current's spin polarisation is 8%, in favour of the majority spin.", "The remaining notes are on the crystal's structure and ground state.", "The magnetic order is undecided, since the lowest states are too close to rank with confidence.", "r²SCAN puts europium's filled 4f states too high, which often closes a gap, and then makes its magnetic order unreliable. In that functional the crystal's electrons nearly fill whole bands, so the real one may well be a semiconductor.", "Spin–orbit coupling takes the ground state's density of states at the Fermi level from 0.40 to 0.00 per eV per atom."]}, "run_times": {"this_property": ["r²SCAN single point with band energies, 14 runs (7 atoms, 576 k-points, spin-polarised): from 41 s (bands at 942 k-points) to 2.8 min (bands at 1,757 k-points) on 16 vCPUs, summing to 18 min.", "BoltzTraP2, band interpolation and Boltzmann transport, 5 runs (7 atoms, 9 bands): from 4 s (48 irreducible k-points) to 23 s (1,885 irreducible k-points) on 4 vCPUs (AMD EPYC), summing to 43 s.", "BoltzTraP2, band interpolation and Boltzmann transport (7 atoms, 9 bands, 5,271 irreducible k-points): 1.8 min on 32 vCPUs (AMD EPYC).", "Together these used 5.9 vCPU-hours."]}}